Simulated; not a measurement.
{"series": "Paramagnetic pairs with an interstitial F in crystalline InGaZnO₄, with Ga and Zn ordered in rows, at the charge +2", "what_changes": "its partner (a small v is a vacancy)", "about": "These values are gathered from the members' own records, and the series may have further members that aren't given here. A pair of members is compared in the methods that have both. The methods disagree on it if two put it in opposite orders, each by more than any stated margin, and it's otherwise too close to tell if one is within that margin. Signs are counted likewise. A percentage is null where the mean size is within the margin. Agreement between methods doesn't show that they're right.", "quantities": [{"quantity": "the principal hyperfine coupling of ⁶⁹Ga, for the shell and along the axis where it's largest in HSE06, in MHz", "methods_and_checks": ["These are calculated by DFT in VASP, in HSE06, a dielectric-dependent PBE0, r²SCAN and PBEsol, all at HSE06's static structure, with no spin–orbit coupling. Even in the hybrids, a small isotropic part can be off by tens of per cent or more for that reason, as each record's tests on radicals show. Each cell has one k-point. For the same spin density a coupling goes as 1/S. Against measured couplings, HSE06's median error in size was 7% for nuclei other than transition-metal guests' own, which passed our check, and 39% for those, which missed it: d³ and d⁵ ions were too small, and the d⁷ and d⁸ ions of Co, Ni and Cu too large."], "members": [{"member": "Al_Ga, S = 3/2", "HSE06": -34.1, "DD-PBE0": -34.0, "r²SCAN": -30.8, "PBEsol": -23.8}, {"member": "F_O, S = 1", "note": "on site 1 of O's 4 kinds (2 Ga and 2 Zn at a mean 1.99 Å in the crystal)", "HSE06": -36.6, "DD-PBE0": -36.3, "r²SCAN": -34.3, "PBEsol": -25.9}], "agreement": {"margin": 1.0, "all methods": {"on_each_member's_sign": {"agree": 2, "disagree": 0}, "on_each_pair's_order": {"agree": 1, "disagree": 0}}, "DD-PBE0 against HSE06": {"on_each_member's_sign": {"agree": 2, "disagree": 0}, "on_each_pair's_order": {"agree": 1, "disagree": 0}, "mean_difference": 0.2, "mean_absolute_difference_as_percent_of_the_mean_size": 0.6, "mean_absolute_difference_in_changes_between_members_as_percent_of_their_mean_size": 8.0}, "r²SCAN against HSE06": {"on_each_member's_sign": {"agree": 2, "disagree": 0}, "on_each_pair's_order": {"agree": 1, "disagree": 0}, "mean_difference": 2.8, "mean_absolute_difference_as_percent_of_the_mean_size": 7.9, "mean_absolute_difference_in_changes_between_members_as_percent_of_their_mean_size": 40.0}, "PBEsol against HSE06": {"on_each_member's_sign": {"agree": 2, "disagree": 0}, "on_each_pair's_order": {"agree": 1, "disagree": 0}, "mean_difference": 10.5, "mean_absolute_difference_as_percent_of_the_mean_size": 29.7, "mean_absolute_difference_in_changes_between_members_as_percent_of_their_mean_size": 16.0}}}, {"quantity": "the principal hyperfine coupling of ¹¹⁵In, for the shell and along the axis where it's largest in HSE06, in MHz", "methods_and_checks": ["These are calculated by DFT in VASP, in HSE06, a dielectric-dependent PBE0, r²SCAN and PBEsol, all at HSE06's static structure, with no spin–orbit coupling. Even in the hybrids, a small isotropic part can be off by tens of per cent or more for that reason, as each record's tests on radicals show. Each cell has one k-point. For the same spin density a coupling goes as 1/S. Against measured couplings, HSE06's median error in size was 7% for nuclei other than transition-metal guests' own, which passed our check, and 39% for those, which missed it: d³ and d⁵ ions were too small, and the d⁷ and d⁸ ions of Co, Ni and Cu too large."], "members": [{"member": "Al_Ga, S = 3/2", "HSE06": -6.2, "DD-PBE0": -5.97, "r²SCAN": -7.32, "PBEsol": -6.07}, {"member": "F_O, S = 1", "note": "on site 1 of O's 4 kinds (2 Ga and 2 Zn at a mean 1.99 Å in the crystal)", "HSE06": -8.73, "DD-PBE0": -8.47, "r²SCAN": -9.04, "PBEsol": -10.8}], "agreement": {"margin": 1.0, "all methods": {"on_each_member's_sign": {"agree": 2, "disagree": 0}, "on_each_pair's_order": {"agree": 1, "disagree": 0}}, "DD-PBE0 against HSE06": {"on_each_member's_sign": {"agree": 2, "disagree": 0}, "on_each_pair's_order": {"agree": 1, "disagree": 0}, "mean_difference": 0.245, "mean_absolute_difference_as_percent_of_the_mean_size": 3.3, "mean_absolute_difference_in_changes_between_members_as_percent_of_their_mean_size": 1.2}, "r²SCAN against HSE06": {"on_each_member's_sign": {"agree": 2, "disagree": 0}, "on_each_pair's_order": {"agree": 1, "disagree": 0}, "mean_difference": -0.715, "mean_absolute_difference_as_percent_of_the_mean_size": 9.6, "mean_absolute_difference_in_changes_between_members_as_percent_of_their_mean_size": 32.0}, "PBEsol against HSE06": {"on_each_member's_sign": {"agree": 2, "disagree": 0}, "on_each_pair's_order": {"agree": 1, "disagree": 0}, "mean_difference": -0.97, "mean_absolute_difference_as_percent_of_the_mean_size": 14.7, "mean_absolute_difference_in_changes_between_members_as_percent_of_their_mean_size": 87.0}}}, {"quantity": "the principal hyperfine coupling of ¹⁷O, for the shell and along the axis where it's largest in HSE06, in MHz", "methods_and_checks": ["These are calculated by DFT in VASP, in HSE06, a dielectric-dependent PBE0, r²SCAN and PBEsol, all at HSE06's static structure, with no spin–orbit coupling. Even in the hybrids, a small isotropic part can be off by tens of per cent or more for that reason, as each record's tests on radicals show. Each cell has one k-point. For the same spin density a coupling goes as 1/S. Against measured couplings, HSE06's median error in size was 7% for nuclei other than transition-metal guests' own, which passed our check, and 39% for those, which missed it: d³ and d⁵ ions were too small, and the d⁷ and d⁸ ions of Co, Ni and Cu too large."], "members": [{"member": "Al_Ga, S = 3/2", "HSE06": -92.4, "DD-PBE0": -92.3, "r²SCAN": -91.1, "PBEsol": -56.2}, {"member": "F_O, S = 1", "note": "on site 1 of O's 4 kinds (2 Ga and 2 Zn at a mean 1.99 Å in the crystal)", "HSE06": -145.0, "DD-PBE0": -145.0, "r²SCAN": -138.0, "PBEsol": -79.8}], "agreement": {"margin": 1.0, "all methods": {"on_each_member's_sign": {"agree": 2, "disagree": 0}, "on_each_pair's_order": {"agree": 1, "disagree": 0}}, "DD-PBE0 against HSE06": {"on_each_member's_sign": {"agree": 2, "disagree": 0}, "on_each_pair's_order": {"agree": 1, "disagree": 0}, "mean_difference": 0.05, "mean_absolute_difference_as_percent_of_the_mean_size": 0.0, "mean_absolute_difference_in_changes_between_members_as_percent_of_their_mean_size": 0.2}, "r²SCAN against HSE06": {"on_each_member's_sign": {"agree": 2, "disagree": 0}, "on_each_pair's_order": {"agree": 1, "disagree": 0}, "mean_difference": 4.15, "mean_absolute_difference_as_percent_of_the_mean_size": 3.5, "mean_absolute_difference_in_changes_between_members_as_percent_of_their_mean_size": 10.8}, "PBEsol against HSE06": {"on_each_member's_sign": {"agree": 2, "disagree": 0}, "on_each_pair's_order": {"agree": 1, "disagree": 0}, "mean_difference": 50.7, "mean_absolute_difference_as_percent_of_the_mean_size": 42.7, "mean_absolute_difference_in_changes_between_members_as_percent_of_their_mean_size": 55.1}}}, {"quantity": "the principal hyperfine coupling of ⁶⁷Zn, for the shell and along the axis where it's largest in HSE06, in MHz", "methods_and_checks": ["These are calculated by DFT in VASP, in HSE06, a dielectric-dependent PBE0, r²SCAN and PBEsol, all at HSE06's static structure, with no spin–orbit coupling. Even in the hybrids, a small isotropic part can be off by tens of per cent or more for that reason, as each record's tests on radicals show. Each cell has one k-point. For the same spin density a coupling goes as 1/S. Against measured couplings, HSE06's median error in size was 7% for nuclei other than transition-metal guests' own, which passed our check, and 39% for those, which missed it: d³ and d⁵ ions were too small, and the d⁷ and d⁸ ions of Co, Ni and Cu too large."], "members": [{"member": "Al_Ga, S = 3/2", "HSE06": -8.36, "DD-PBE0": -8.32, "r²SCAN": -8.51, "PBEsol": -6.56}, {"member": "F_O, S = 1", "note": "on site 1 of O's 4 kinds (2 Ga and 2 Zn at a mean 1.99 Å in the crystal)", "HSE06": -15.0, "DD-PBE0": -15.0, "r²SCAN": -14.7, "PBEsol": -11.7}], "agreement": {"margin": 1.0, "all methods": {"on_each_member's_sign": {"agree": 2, "disagree": 0}, "on_each_pair's_order": {"agree": 1, "disagree": 0}}, "DD-PBE0 against HSE06": {"on_each_member's_sign": {"agree": 2, "disagree": 0}, "on_each_pair's_order": {"agree": 1, "disagree": 0}, "mean_difference": 0.02, "mean_absolute_difference_as_percent_of_the_mean_size": 0.2, "mean_absolute_difference_in_changes_between_members_as_percent_of_their_mean_size": 0.6}, "r²SCAN against HSE06": {"on_each_member's_sign": {"agree": 2, "disagree": 0}, "on_each_pair's_order": {"agree": 1, "disagree": 0}, "mean_difference": 0.075, "mean_absolute_difference_as_percent_of_the_mean_size": 1.9, "mean_absolute_difference_in_changes_between_members_as_percent_of_their_mean_size": 6.8}, "PBEsol against HSE06": {"on_each_member's_sign": {"agree": 2, "disagree": 0}, "on_each_pair's_order": {"agree": 1, "disagree": 0}, "mean_difference": 2.55, "mean_absolute_difference_as_percent_of_the_mean_size": 21.8, "mean_absolute_difference_in_changes_between_members_as_percent_of_their_mean_size": 22.6}}}]}